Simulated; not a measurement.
{"formula": "K2LiPt2O6", "space_group": "C2/m", "property": "plasma frequency and Fermi velocity", "method": {"name": "r²SCAN", "program": "The DFT code and BoltzTraP2 26.3.1", "known_error": "In our tests on 28 metals, its plasma frequencies missed the measured ones by 13% in the median and were mostly too high, most of all in the magnets Fe and FeSn, at 1.7 and 2.6 times the measured."}, "notes": ["BoltzTraP2 interpolated the bands from 1080 irreducible k-points. The sums over the Fermi surface are at 300 K, without spin–orbit coupling. The plasma frequency is Drude's, unscreened. All electrons are taken to have one mean free path λ, which isn't calculated. Correlations that make electrons heavier are left out.", "These are the figures of the magnetic order that is given, and can change much with that order.", "The remaining notes are on the crystal's structure and ground state.", "Without a U, r²SCAN can turn an insulating oxide or halide with moments into a metal.", "r²SCAN can give a metal moments that are too large, or that the real one lacks, and can choose the wrong order."], "caution": "The crystal's structure or ground state is in some doubt; see the notes after the results.", "values": {"plasma_frequency_eV": 1.1, "rms_fermi_velocity_1e5_m_per_s": 1.16, "resistivity_times_mean_free_path_1e-16_ohm_m2": 51.1, "lowest_plasma_frequency_eV": 0.29, "highest_plasma_frequency_eV": 1.48, "resistivity_times_mean_free_path_along_best_axis_1e-16_ohm_m2": 28.5, "resistivity_times_mean_free_path_along_worst_axis_1e-16_ohm_m2": 481, "spin_polarisation_of_current_percent": -93}, "structure": {"cell": {"a": 5.296, "b": 9.349, "c": 6.247, "beta": 104.93}, "sites": [["K", "4g", 0, 0.16, 0], ["Li", "2c", 0, 0, 0.5], ["Pt", "4h", 0, 0.3354, 0.5], ["O", "4i", 0.3028, 0, 0.3273], ["O", "8j", 0.2255, 0.1771, 0.6691]], "relaxed_in": "r²SCAN", "starting_structure": "a guess, made by putting other elements into another crystal's structure, and relaxing or resizing it with learned potentials"}, "ground_state": {"method": "r²SCAN", "program": "dft", "energy_above_hull_meV_per_atom": 6, "magnetic_order": "ferromagnetic", "kind_of_order_is_decided_in_this_method": false}, "notes_on_the_results": {"notes": ["The plasma frequency is 1.48 eV along a, 1.16 along b and 0.29 normal to the ab plane, with a root mean square of 1.10.", "The resistivity times λ is 28.5 × 10⁻¹⁶ Ω m² along a, 46.5 along b and 481 normal to the ab plane, with a harmonic mean of 51.1.", "The mean plasma frequency is 0.21 eV for the majority spin and 1.08 eV for the minority spin, which add in squares. In these sums the two spins have 0.03 and 0.44 states per eV and atom, with root-mean-square velocities of 0.90 and 1.18 × 10⁵ m/s. With one relaxation time, the current's spin polarisation is 93%, in favour of the minority spin.", "The remaining notes are on the crystal's structure and ground state.", "The magnetic order is undecided, since the lowest states are too close to rank with confidence.", "The ground state's Fermi level lies about 0.4 eV below a gap of about 2.0 eV, with 1 hole between them for every 11 atoms.", "The moments vanish in a run with spin–orbit coupling, so the magnetic order that is given may exist only without it."]}, "run_times": {"this_property": ["r²SCAN single point with band energies, 6 runs (11 atoms, 640 k-points, spin-polarised): from 33 s (bands at 160 k-points) to 71 s (bands at 408 k-points) on 16 vCPUs (Intel Xeon), summing to 5.4 min.", "BoltzTraP2, band interpolation and Boltzmann transport, 3 runs (11 atoms, 8 bands): from 6 s (160 irreducible k-points) to 10 s (1,080 irreducible k-points) on 4 vCPUs (AMD EPYC), summing to 23 s.", "Together these used 87 vCPU-minutes."]}}